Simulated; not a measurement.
{"formula": "Rb2Mg3S4", "space_group": "Ibam", "property": "effective masses", "method": {"name": "r²SCAN+rVV10 without spin–orbit coupling or phonons, as the bare bands' conductivity masses, averaged over each edge's carriers at 300 K", "program": "The DFT code and BoltzTraP2 26.3.1", "known_error": "In our tests against HSE06 with spin–orbit coupling, r²SCAN's mean masses were 8% off for the electrons of 12 semiconductors and 13% off for the holes of nine, which were mostly too light."}, "notes": ["A carrier's mass is the harmonic mean over directions.", "The distance to the next band is the least at one k-point, among the states within 0.1 eV of the edge.", "Coordinates of k are in the reciprocal axes of the conventional cell.", "The remaining notes are on the crystal's structure and ground state.", "The gap in r²SCAN+rVV10 is typically 20 to 30% too narrow, by our tests."], "structure": {"cell": {"a": 5.999, "b": 11.263, "c": 13.771}, "sites": [["Rb", "8j", 0.2365, 0.381, 0], ["Mg", "4a", 0, 0, 0.25], ["Mg", "8g", 0, 0.2768, 0.25], ["S", "16k", 0.2172, 0.1347, 0.1481]], "relaxed_in": "r²SCAN+rVV10", "starting_structure": "a guess, made by putting other elements into another crystal's structure, and relaxing or resizing it with learned potentials"}, "values": {"electron_mass_mₑ": 0.31, "electron_masses_by_direction_mₑ": {"along a": 0.29, "along b": 0.32, "along c": 0.33}, "electron_density_of_states_mass_mₑ": 0.31, "effective_density_of_conduction_states_at_300_K_per_cm3": 4.3e+18, "conduction_bottom_at": "Γ", "distance_to_the_next_conduction_band_eV": 0.39, "hole_mass_mₑ": 1.9, "hole_masses_by_direction_mₑ": {"along c": 1.0, "along a": 2.9, "along b": 3.8}, "hole_density_of_states_mass_mₑ": 3.9, "effective_density_of_valence_states_at_300_K_per_cm3": 1.9e+20, "valence_top_at": "zone-boundary point k = (0, 0, 1)", "distance_to_the_next_valence_band_eV": 0.03}, "ground_state": {"method": "r²SCAN+rVV10", "program": "dft", "energy_above_hull_meV_per_atom": 0, "magnetic_order": "none"}, "run_times": {"this_property": ["r²SCAN+rVV10 single point with band energies, 6 runs (18 atoms, 24 k-points): from 7 s (bands at 31 k-points) to 28 s (bands at 320 k-points) on 16 vCPUs (AMD EPYC), summing to 1.8 min.", "r²SCAN+rVV10 single point with band energies (18 atoms, 24 k-points, bands at 1 k-point): 10 s on 4 vCPUs (AMD EPYC).", "BoltzTraP2, band interpolation and Boltzmann transport (18 atoms, 9 bands, 478 irreducible k-points): 13 s on 4 vCPUs (Intel Xeon).", "Together these used 30 vCPU-minutes."]}}